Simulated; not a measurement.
{"what": "One H atom of 25 eV hits a rearranged form of amorphous SiO₂ with F, along the normal, as an ion from a plasma would", "aimed_at": "point 1 of an evenly scattered sequence", "series": "Other records change one of the energy, the projectile, the angle, the aim and the surface.", "method": "Born–Oppenheimer dynamics on r²SCAN forces from plane-wave PAW DFT in VASP, at a cutoff of 400 eV, with the PAW files O_GW_new, Si_GW, H_GW and F_GW_new, the Γ point, Gaussian smearing of 0.08 eV and no dipole correction. Our script moved the atoms by velocity Verlet, with a varying time step. The slab was relaxed in r²SCAN, to forces of 0.12 eV/Å, and starts at rest, with no thermal or zero-point motion. The H arrives as a neutral atom with 25 eV far from the surface, and stands for an ion that has been neutralised on its way in. It starts spin-polarised, and the total spin is free to change. The atoms at the slab's back are on weak springs, with friction and a mass of at least 16 daltons, so that they take up the shock as a deep solid would. Atoms over 6.8 Å to the side of the first contact have a weaker friction, which takes up what would have spread sideways, unless the projectile has touched them or they're off their sites. Spin-polarised states are tried as atoms come loose. They're also tried every 70 steps while a bond is broken. From 42 fs on, up to 32 more trials come every four steps while a recoil of B, C, N, O, S, Se, Mo or W that has been torn from its bonds has no moment, or has come back with a high spin (when a lower one is tried), and up to 20 of them every ten steps while a bond is broken and there's no spin. A torn recoil counts as loose. If a trial's state is lower, and the atom or group that gains the moment is loose, that gets the difference back as motion, having been pulled back by too high a state. Otherwise the difference is lost. Whatever comes clear of the slab is taken out of the cell, and its energy is corrected for the rest of its way by calculating it and the slab apart. The run ends 60 fs after the last atom had 1 eV or was on its way out, or at a limit of time or steps. It goes on for up to 510 fs after the hardest collision while a halogen, or a projectile heavier than He, is driven in and most of the energy is potential, since it may then rebound. If a bond has changed, an atom other than H is over 2 Å from its place, or the slab has gained or lost an atom, it's then relaxed with its back held, which is a sudden quench. Any fall to another spin state that VASP made by itself, between trials, counts in the total's error.", "surface": "The slab was cut from a glass that the learned potential PET-MAD-S 1.6 quenched from the melt, and that r²SCAN+rVV10 relaxed to zero stress. Its lower part is held, and the cut bonds there are capped with H or OH. That potential chose which silanols to condense, and annealed the top, and r²SCAN+rVV10 then chose among several forms. F took the place of every silanol's OH, and one Si bears two. This is one patch of 1.5 nm² of one glass, whose sites differ from each other and from other patches'. It has strained small rings, and hollows about 5 Å deep. Its highest filled level lies at its back. All that, and any count in its name, describes the surface as it was first made. A further search with nothing added, on learned potentials and then in DFT, found a rearranged form, which is the start here. Its energy against the first, in eV a cell, is -1.61 in r²SCAN+rVV10, -1.81 in RPBE and -1.60 in rev-vdW-DF2. Back bonds broken: 3 Si–O. New ones: 3 Si–O. A real surface needn't have this form. For this impact it was repeated sideways, to 2 times the area. The cell is Si₅₈O₁₀₈F₁₂H₁₂, over 290 Å², and 10.7 Å thick. Here only 38 atoms count as its back, and the rest are free.", "known_errors": "This is one trajectory, and no yield or mean. The first collision changes smoothly with the aim and the energy, but what leaves and what damage stays can change wholly with a shift of a few tenths of an Å, as a real surface's vibrations would bring. The surface is undamaged, where one under a plasma is soon disordered. The electrons stay in their ground state, so an ion's neutralisation energy and any heating of the electrons are left out. Along the part of its path that lies no more than 1 Å outside the slab, Lindhard and Scharff's formula puts the projectile's loss to them at 6.0 eV (24% of its energy), which is only a rough guide for so slow an atom, and ignores the slab's gap, which should lessen it. The usual cells' sizes and frictions were tested with the learned potential NEP89 and a ZBL repulsion, on 780 impacts of Ar at 25 to 75 eV on 13 surfaces, against cells of about 800 to 1,500 atoms, which for the amorphous ones were wider but no deeper. The projectile's fate was the same in 97%, and the energy that it kept differed by a mean 0.4% of the impact's. Where either cell lost an atom off its top, both lost as many in about 70%. The counts of broken bonds differed by 28% of their mean. This sort of impact hasn't been checked against measurements.", "doubts": ["Some of these results are doubtful; see the notes after them."], "depths": "Depths count down from the host's top, which is the highest atom of its own elements in the slab at rest, outside any loose molecule, and are negative above that. Bonds are judged by distance.", "first_atoms_near_the_line_of_flight_in_r²SCAN": [{"atom": "F", "depth_Å": 1.39, "off_the_line_by_Å": 0.56, "bonded_to": "1 Si", "its_shortest_bond_Å": 1.57, "Bader_charge_e": -0.83}, {"atom": "Si", "depth_Å": 2.26, "off_the_line_by_Å": 0.92, "bonded_to": "3 O and 1 F", "its_shortest_bond_Å": 1.57, "Bader_charge_e": 3.24}, {"atom": "O", "depth_Å": 3.13, "off_the_line_by_Å": 1.32, "bonded_to": "2 Si", "its_shortest_bond_Å": 1.61, "Bader_charge_e": -1.6}, {"atom": "O", "depth_Å": 3.16, "off_the_line_by_Å": 1.89, "bonded_to": "2 Si", "its_shortest_bond_Å": 1.62, "Bader_charge_e": -1.62}], "outcome_in_r²SCAN": "The H is reflected, and keeps 10.77 eV (43.1% of its energy). Nothing else leaves within 69 fs. No bond is left broken or new.", "the_trajectory_in_r²SCAN": {"fs": 69, "steps": 400, "the_projectile's_greatest_depth_Å": 3.42, "its_closest_approaches_Å": {"F": 0.68, "O": 0.58, "Si": 0.85}, "what_came_clear": [{"what": "H", "through": "the top", "clear_after_fs": 68, "kinetic_energy_far_away_eV": 10.77, "degrees_from_the_normal": 53, "turned_by_degrees": 127, "cost_of_the_rest_of_its_way_when_taken_out_eV": 0.03}], "greatest_kinetic_energy_of_one_of_the_slab's_atoms_eV": {"O": {"in_the_trajectory": 3.53, "from_a_head-on_collision_of_two_free_atoms": 5.58}, "Si": {"in_the_trajectory": 1.54, "from_a_head-on_collision_of_two_free_atoms": 3.34}, "F": {"in_the_trajectory": 1.04, "from_a_head-on_collision_of_two_free_atoms": 4.78}}, "where_the_energy_is_at_the_end_eV": {"the_motion_of_all_that_left": 10.78, "the_motion_of_all_that_stayed": 6.81, "potential_energy": 6.83, "taken_up_by_friction": 0.29, "lost_by_the_total's_error": 0.28}, "some_steps": {"columns": ["fs", "the projectile's depth, Å", "its kinetic energy, eV", "its nearest atom, Å", "the slab's kinetic energy, eV", "the potential energy, eV"], "rows": [[0.1, -1.4, 25.02, "F 2.85", 0.0, -0.02], [1.0, -0.77, 24.96, "F 2.23", 0.0, 0.03], [2.0, -0.15, 24.53, "F 1.63", 0.0, 0.46], [2.9, 0.48, 22.49, "F 1.07", 0.0, 2.48], [3.9, 1.1, 15.26, "F 0.68", 0.16, 9.61], [5.1, 1.61, 16.48, "F 1.02", 0.93, 7.57], [6.2, 1.96, 19.14, "Si 1.22", 1.3, 4.52], [7.2, 2.22, 20.27, "O 0.98", 1.38, 3.31], [19.7, 3.42, 13.3, "O 0.86", 2.72, 8.83], [26.8, 2.97, 1.35, "O 0.58", 3.39, 20.24], [33.0, 1.18, 13.89, "O 1.65", 4.07, 6.86], [50.6, 0.68, 13.46, "F 2.14", 5.18, 6.02], [68.4, -1.45, 10.81, "O 3.11", 6.84, 6.78]]}}, "the_hardest_collision": {"about": "The step with the greatest force on the projectile, before anything had left. Its potential energy counts from the slab at rest and the projectile far away, and is a single point in each method on r²SCAN's structures.", "fs": 26.8, "depth_Å": 2.97, "nearest_atom": "O", "distance_Å": 0.58, "r²SCAN_force_eV_per_Å": 93.3, "the_projectile's_kinetic_energy_eV": 1.35, "potential_energy_eV": {"r²SCAN": 20.24, "r²SCAN+rVV10": 20.16, "PBEsol": 19.75, "RPBE": 20.12}, "the_methods'_spread": "0.49 eV, which is 2% of the impact's energy"}, "starting_structure": {"about": "36 atoms at and beneath the first contact, relaxed in r²SCAN. All places are in Cartesian Å, with x and y from the aim, and z from the host's top. The line of flight crosses x = y = 0 at z = 2.78.", "cell": [[11.864, 12.041, 0.0], [-12.232, 12.041, 0.0], [0.0, 0.0, 24.7]], "r²SCAN_gap_on_these_k-points_eV": 6.52, "atoms": ["F 4.53 1.48 0.84", "F 0.33 4.23 0.21", "O 2.47 2.71 0.00", "F -3.18 -2.47 0.00", "F 0.85 -3.90 -0.19", "Si 3.93 2.18 -0.43", "Si 1.18 3.33 -0.76", "O -1.56 -4.11 -1.17", "O 0.21 2.14 -1.27", "Si -2.95 -3.28 -1.33", "F 0.36 -0.43 -1.39", "Si 0.03 -4.22 -1.49", "O 3.81 1.10 -1.64", "O 1.75 4.20 -1.99", "Si 0.29 0.87 -2.26", "O -2.91 -2.21 -2.56", "O 0.44 -3.18 -2.65", "O -1.08 0.76 -3.13", "Si 3.25 0.81 -3.13", "O 1.63 0.96 -3.16", "O -3.22 2.38 -3.39", "O 3.68 -0.69 -3.55", "O 3.67 -3.30 -3.79", "O -2.25 -4.27 -3.90", "Si -2.48 -2.68 -4.05", "Si -1.85 1.82 -4.07", "O 3.90 1.86 -4.19", "Si 0.32 -2.80 -4.21", "O -0.73 2.95 -4.32", "O -1.07 -1.99 -4.44", "Si 3.19 -1.93 -4.48", "O 1.57 -1.85 -4.59", "Si -0.68 4.52 -4.67", "O 0.31 -4.16 -5.13", "O -2.38 1.22 -5.46", "O -0.77 0.17 -7.22"]}, "notes_on_the_results": {"doubts": ["The run reached its limit of steps at 69 fs, so more might yet have happened."]}, "run_times": ["r²SCAN relaxation in VASP, 2 runs (190 atoms): 3,731 to 4,796 s each on 32 vCPUs (AMD EPYC, Intel Xeon).", "single points of a free atom or molecule in VASP, in several spin states (r²SCAN) (1 atoms): 30 s on 16 vCPUs (AMD EPYC).", "a leg of a r²SCAN trajectory in VASP, 15 runs (191 atoms): 3,275 to 7,655 s each on 32 vCPUs (AMD EPYC, Intel Xeon).", "single points in VASP (r²SCAN, r²SCAN+rVV10, PBEsol, RPBE), 2 runs (190 to 191 atoms): 1,447 to 1,677 s each on 32 vCPUs (AMD EPYC).", "single points of a free atom or molecule in VASP, in several spin states (r²SCAN, r²SCAN+rVV10, PBEsol, RPBE) (1 atoms): 65 s on 16 vCPUs (AMD EPYC).", "r²SCAN single point in VASP, with Bader's charges by critic2 (190 atoms): 680 s on 32 vCPUs (AMD EPYC)."]}